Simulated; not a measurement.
{"formula": "Sb2O2(SO4)", "space_group": "P2_12_12", "property": "Raman spectrum", "method": {"name": "harmonic modes at Γ, from force constants by displacements in r²SCAN+rVV10, and Born charges and Raman tensors by perturbation theory in r²SCAN, with Placzek's formula for a powder's areas at 532 nm and 300 K, off resonance", "program": "The DFT code, with our own scripts for the modes, their symmetries and their areas", "known_error": "In our tests on 40 insulators, half of 110 measured Raman lines were met within 1.4%, and nine in ten within 7%; the line of largest area was the one that is measured strongest in 8 of 10 crystals (whose spectra we took from memory), and no efficiency was set against a measured one."}, "notes": ["Strongest means of largest area. Widths aren't calculated, and a narrow line may stand taller.", "Only a few kinds of bond are examined in naming a mode's motion, so it may also stretch others.", "Stability away from Γ wasn't calculated.", "The values leave out spin–orbit coupling.", "The remaining notes are on the crystal's structure and ground state.", "The gap in r²SCAN+rVV10 is typically 20 to 30% too narrow, by our tests.", "With spin–orbit coupling a gap in r²SCAN+rVV10 is usually too narrow, so it needn't be nearer the real one than the gap without."], "structure": {"cell": {"a": 4.993, "b": 10.84, "c": 4.956}, "sites": [["Sb", "4c", 0.1338, 0.3143, 0.2059], ["S", "2a", 0, 0, 0.191], ["O", "4c", 0.0073, 0.7497, 0.8648], ["O", "4c", 0.0433, 0.1089, 0.3636], ["O", "4c", 0.239, 0.9824, 0.0154]], "relaxed_in": "r²SCAN+rVV10", "starting_structure": "a guess, made by putting other elements into another crystal's structure, and relaxing or resizing it with learned potentials"}, "values": {"lines_allowed_by_symmetry": 51, "strongest_line_cm-1": 412, "strongest_line_percent_of_area": 29, "strongest_line_efficiency_1e-9_per_cm_per_sr": 270, "total_efficiency_1e-9_per_cm_per_sr": 950, "lines": [{"frequency_cm-1": 52, "symmetry": "B2", "area_percent_of_strongest": 7, "kinetic_energy_and_motion": "Sb 62%, O 35%"}, {"frequency_cm-1": 54, "symmetry": "A", "area_percent_of_strongest": 13, "kinetic_energy_and_motion": "Sb 83%, O 15%"}, {"frequency_cm-1": 70, "symmetry": "B3", "area_percent_of_strongest": "<1", "kinetic_energy_and_motion": "O 77%, Sb 22%; turns SO₄ groups"}, {"frequency_cm-1": 71, "symmetry": "A", "area_percent_of_strongest": 12, "kinetic_energy_and_motion": "Sb 74%, O 16%"}, {"frequency_cm-1": 90, "symmetry": "B3", "area_percent_of_strongest": 11, "kinetic_energy_and_motion": "Sb 75%, O 24%"}, {"frequency_cm-1": 102, "symmetry": "B2", "area_percent_of_strongest": 2, "kinetic_energy_and_motion": "O 79%, Sb 21%; turns SO₄ groups"}, {"frequency_cm-1": 108, "symmetry": "B1", "area_percent_of_strongest": 3, "kinetic_energy_and_motion": "Sb 73%, O 26%"}, {"frequency_cm-1": 113, "symmetry": "B2", "area_percent_of_strongest": "<1", "kinetic_energy_and_motion": "O 56%, S 22%, Sb 22%; shifts SO₄ groups"}, {"frequency_cm-1": 123, "symmetry": "B3", "area_percent_of_strongest": 4, "kinetic_energy_and_motion": "O 53%, Sb 26%, S 21%; shifts SO₄ groups"}, {"frequency_cm-1": 125, "symmetry": "B2", "area_percent_of_strongest": 2, "kinetic_energy_and_motion": "O 64%, Sb 20%, S 16%; shifts SO₄ groups"}, {"frequency_cm-1": 144, "symmetry": "B1", "area_percent_of_strongest": 1, "kinetic_energy_and_motion": "O 61%, Sb 22%, S 17%"}, {"frequency_cm-1": 146, "symmetry": "A", "area_percent_of_strongest": 5, "kinetic_energy_and_motion": "O 59%, Sb 26%"}, {"frequency_cm-1": 165, "symmetry": "B3", "area_percent_of_strongest": 4, "kinetic_energy_and_motion": "Sb 64%, O 33%"}, {"frequency_cm-1": 171, "symmetry": "A", "area_percent_of_strongest": 29, "kinetic_energy_and_motion": "Sb 70%, O 29%"}, {"frequency_cm-1": 197, "symmetry": "B2", "area_percent_of_strongest": 5, "kinetic_energy_and_motion": "Sb 81%, O 15%"}, {"frequency_cm-1": 201, "symmetry": "B1", "area_percent_of_strongest": 4, "kinetic_energy_and_motion": "Sb 82%, O 18%"}, {"frequency_cm-1": 201, "symmetry": "B3", "area_percent_of_strongest": "<1", "kinetic_energy_and_motion": "O 85%; turns SO₄ groups"}, {"frequency_cm-1": 219, "symmetry": "A", "area_percent_of_strongest": 33, "kinetic_energy_and_motion": "O 90%; turns SO₄ groups"}, {"frequency_cm-1": 236, "symmetry": "B1", "area_percent_of_strongest": 2, "kinetic_energy_and_motion": "O 72%, Sb 22%"}, {"frequency_cm-1": 238, "symmetry": "B2", "area_percent_of_strongest": 3, "kinetic_energy_and_motion": "O 91%; turns SO₄ groups"}, {"frequency_cm-1": 243, "symmetry": "A", "area_percent_of_strongest": 9, "kinetic_energy_and_motion": "O 87%"}, {"frequency_cm-1": 249, "symmetry": "B3", "area_percent_of_strongest": 2, "kinetic_energy_and_motion": "O 84%"}, {"frequency_cm-1": 257, "symmetry": "B3", "area_percent_of_strongest": 5, "kinetic_energy_and_motion": "O 76%, S 24%; shifts SO₄ groups"}, {"frequency_cm-1": 284, "symmetry": "B2", "area_percent_of_strongest": "<1", "kinetic_energy_and_motion": "O 91%"}, {"frequency_cm-1": 316, "symmetry": "B1", "area_percent_of_strongest": 2, "kinetic_energy_and_motion": "O 86%"}, {"frequency_cm-1": 412, "symmetry": "A", "area_percent_of_strongest": 100, "kinetic_energy_and_motion": "O 79%, Sb 21%"}, {"frequency_cm-1": 413, "symmetry": "B3", "area_percent_of_strongest": "<1", "kinetic_energy_and_motion": "O 80%, Sb 20%"}, {"frequency_cm-1": 433, "symmetry": "B1", "area_percent_of_strongest": "<1", "kinetic_energy_and_motion": "O 96%; bends SO₄ groups"}, {"frequency_cm-1": 440, "symmetry": "A", "area_percent_of_strongest": 6, "kinetic_energy_and_motion": "O 98%; bends SO₄ groups"}, {"frequency_cm-1": 467, "symmetry": "B1", "area_percent_of_strongest": "<1", "kinetic_energy_and_motion": "O 97%; bends SO₄ groups"}, {"frequency_cm-1": 472, "symmetry": "A", "area_percent_of_strongest": 16, "kinetic_energy_and_motion": "O 100%; bends SO₄ groups"}, {"frequency_cm-1": 473, "symmetry": "B2", "area_percent_of_strongest": 1, "kinetic_energy_and_motion": "O 88%"}, {"frequency_cm-1": 487, "symmetry": "B1", "area_percent_of_strongest": 3, "kinetic_energy_and_motion": "O 92%"}, {"frequency_cm-1": 582, "symmetry": "B2", "area_percent_of_strongest": 1, "kinetic_energy_and_motion": "O 74%, S 26%; bends SO₄ groups"}, {"frequency_cm-1": 582, "symmetry": "B3", "area_percent_of_strongest": "<1", "kinetic_energy_and_motion": "O 74%, S 25%; bends SO₄ groups"}, {"frequency_cm-1": 607, "symmetry": "A", "area_percent_of_strongest": 3, "kinetic_energy_and_motion": "O 78%, S 21%; bends SO₄ groups"}, {"frequency_cm-1": 609, "symmetry": "B1", "area_percent_of_strongest": "<1", "kinetic_energy_and_motion": "O 76%, S 24%; bends SO₄ groups"}, {"frequency_cm-1": 621, "symmetry": "B2", "area_percent_of_strongest": "<1", "kinetic_energy_and_motion": "O 80%, S 20%; bends SO₄ groups"}, {"frequency_cm-1": 632, "symmetry": "B3", "area_percent_of_strongest": "<1", "kinetic_energy_and_motion": "O 84%, S 15%; bends SO₄ groups"}, {"frequency_cm-1": 643, "symmetry": "B3", "area_percent_of_strongest": "<1", "kinetic_energy_and_motion": "O 94%; stretches Sb–O"}, {"frequency_cm-1": 643, "symmetry": "A", "area_percent_of_strongest": 3, "kinetic_energy_and_motion": "O 94%; stretches Sb–O"}, {"frequency_cm-1": 737, "symmetry": "B2", "area_percent_of_strongest": "<1", "kinetic_energy_and_motion": "O 93%; stretches Sb–O"}, {"frequency_cm-1": 749, "symmetry": "B1", "area_percent_of_strongest": 2, "kinetic_energy_and_motion": "O 93%; stretches Sb–O"}, {"frequency_cm-1": 984, "symmetry": "B1", "area_percent_of_strongest": "<1", "kinetic_energy_and_motion": "O 99%; stretches S–O symmetrically"}, {"frequency_cm-1": 986, "symmetry": "A", "area_percent_of_strongest": 28, "kinetic_energy_and_motion": "O 98%; stretches S–O symmetrically"}, {"frequency_cm-1": 1024, "symmetry": "B2", "area_percent_of_strongest": 3, "kinetic_energy_and_motion": "O 55%, S 45%; stretches S–O antisymmetrically"}, {"frequency_cm-1": 1025, "symmetry": "B3", "area_percent_of_strongest": 2, "kinetic_energy_and_motion": "O 55%, S 45%; stretches S–O antisymmetrically"}, {"frequency_cm-1": 1061, "symmetry": "A", "area_percent_of_strongest": 15, "kinetic_energy_and_motion": "O 56%, S 43%; stretches S–O antisymmetrically"}, {"frequency_cm-1": 1096, "symmetry": "B1", "area_percent_of_strongest": "<1", "kinetic_energy_and_motion": "O 58%, S 42%; stretches S–O antisymmetrically"}, {"frequency_cm-1": 1106, "symmetry": "B2", "area_percent_of_strongest": "<1", "kinetic_energy_and_motion": "O 54%, S 46%; stretches S–O antisymmetrically"}, {"frequency_cm-1": 1169, "symmetry": "B3", "area_percent_of_strongest": 5, "kinetic_energy_and_motion": "O 54%, S 46%; stretches S–O antisymmetrically"}], "optical_modes_by_where_symmetry_allows_them": {"Raman": "13A", "Raman and infrared": "12B1 + 13B2 + 13B3"}, "mean_electronic_permittivity": 3.61}, "ground_state": {"method": "r²SCAN+rVV10", "program": "dft", "energy_above_hull_meV_per_atom": 0, "magnetic_order": "none"}, "notes_on_the_results": {"notes": ["In the vibration at 412 cm⁻¹, with the largest move of an atom taken as 0.1 Å, the first-order changes of length include 0.00 to +0.06 Å for Sb–O (1.96 to 2.22 Å long, and changing most at 1.96).", "For the three strongest lines, the sites with at least 15% of the kinetic energy are: O1 (78%) and Sb (21%) in the A line at 412 cm⁻¹; O2 (58%) and O3 (31%) in the A line at 219 cm⁻¹; Sb (70%) and O1 (26%) in the A line at 171 cm⁻¹. An element's sites are numbered in the structure's order.", "Polar modes are given at their transverse frequencies, with only the Raman area that is scattered within about 15 cm⁻¹ of those. Their longitudinal and oblique waves scatter at other frequencies, up to 1187 cm⁻¹, and are left out of the lines, the total and the shares."]}, "run_times": {"this_property": ["r²SCAN+rVV10 finite-difference Γ-point phonons with their ground state (18 atoms, 48 k-points): 2.1 min on 16 vCPUs (AMD EPYC).", "r²SCAN DFPT permittivity and Born charges with their ground state (18 atoms, 48 k-points, further k-points of its own for the field's response): 16 s on 16 vCPUs (AMD EPYC).", "r²SCAN DFPT Raman tensors and χ⁽²⁾ with their ground state (18 atoms, 32 k-points, further k-points of its own for the field's response): 45 s on 16 vCPUs (AMD EPYC).", "Together these used 50 vCPU-minutes."]}}